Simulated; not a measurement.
{"property": "nucleation of a metal on a surface: a small cluster, flat against heaped", "metal": "Ti", "atoms": 2, "substrate": "TiN(111), with a full layer of O in the places of the next N", "series": ["Ti clusters on TiN(111), with a full layer of O in the places of the next N, by the number of atoms", "Clusters of 2 atoms on TiN(111), with a full layer of O in the places of the next N, by the metal", "Clusters of 2 Ti atoms, by the substrate"], "slab": "The slab was cut from the bulk crystal, with 7 atomic layers, of which 4 are Ti. The lowest 3 are held at the bulk's places. A held layer of O covers its back. Its cell has 108 atoms. The full, ordered layer is an idealised ending.", "method": "Plane-wave PAW DFT, with a dipole correction, a 3×3 k-mesh and 0.15 eV of Gaussian smearing, from which the energies are extrapolated to none. r²SCAN+rVV10 (cutoff 570 eV) chose the structures. RPBE (510 eV) and PBEsol (510 eV) relaxed those again wherever they give a value, with no wider search. All are on r²SCAN+rVV10's lattice. In the DFT code each final energy had a search for lower electronic states with collinear spins, which doesn't try every magnetic order. There is no spin–orbit, zero-point or thermal term, and no vibrations were calculated. The free atom is in each method's lowest state, which needn't be the real atom's.", "search": "The learned potentials PET-MAD-S v1.6.0 and PET-OMat-S v1.0.0 (with D3) and a third one relaxed 350 random, grown and altered starts, and any that split or came within 4.3 Å of its periodic image was dropped. r²SCAN+rVV10 at 450 eV on a 2×2 k-mesh shifted off Γ began to relax 10 of their low structures, and went on with 4, of which 3 had the full settings. A potential also chose some of the relaxations' steps, but every structure here ends on DFT's own forces (at most 0.06 eV/Å, or 0.08 in the other relaxed methods).", "definitions": "A cluster is heaped if an atom sits on top of others, or stands over 1.2 Å above one and clearly further from the slab, so an upright one counts. Any other is called flat, and can be tilted, puckered or even three-dimensional. Either may be a saddle. One under which a bond of the slab has parted counts apart, as reacted. Reactions, alloying and defects weren't searched for. But for their difference, the energies are of the lower of flat and heaped, and a positive binding is a gain.", "known_errors": "This method missed our own marks against measurements. In r²SCAN+rVV10, dimers' binding on metals had a median error of 47% (0.09 eV; always guessing the measured median gives 34%), too strong in 6 of 14, with the right sign in 10 of 11 changes over 0.1 eV. Lone atoms' binding, nearly all on metals, had a median error of 26% (0.53 eV; always guessing the measured median gives 15%), too strong in 21 of 26, with the right sign in 48 of 62 changes over 0.1 eV. Whether the flat cluster of six is the lower gave the observed wetting in 50 of 59 pairs, and wrongly said 'wets' in 9 and 'does not wet' in 0, while guessing that metals alone are wetted gets 50. No nitride, silica or passivated face was among these. A search of twice the effort from another seed, on 25 random pairs of this sort, ended over 0.1 eV lower for 8 of 129 structures and as much higher for 1 (by at most 1.2 eV, or 11% of that one's binding against free atoms). It found 6 forms that the first hadn't, and missed 3. With a denser mesh (and a metal one layer thicker) or a wider sheet, the binding per atom of 12 clusters of four against free atoms moved by at most 0.09 eV (2%). Heaped less flat moved by at most 0.11 eV (10% of its mean size), but for one case whose new search missed the lowest heap, by 2.0 eV.", "energies_eV": {"heaped less flat, for the whole cluster (positive if flat is lower)": {"r²SCAN+rVV10": 2.94, "RPBE": 2.63, "PBEsol": 3.67}, "binding per atom, against lone adatoms": {"r²SCAN+rVV10": -0.48, "RPBE": -0.54, "PBEsol": -0.52}, "binding of the last atom, against a lone adatom": {"r²SCAN+rVV10": -0.96, "RPBE": -1.09, "PBEsol": -1.04}, "energy per atom over the bulk metal": {"r²SCAN+rVV10": 0.1, "RPBE": 0.22, "PBEsol": 0.01}, "binding per atom, against free atoms": {"r²SCAN+rVV10": 4.77, "RPBE": 4.59, "PBEsol": 5.81}}, "agreement_on_the_sign": {"heaped less flat, for the whole cluster (positive if flat is lower)": "all 3 methods agree", "binding per atom, against lone adatoms": "all 3 methods agree"}, "structures_in_r²SCAN+rVV10": {"surface_cell_ang": [[10.35, 0.0], [-5.17, 8.96]], "flat": {"shape": "a line", "raised_atoms": 0, "distances_between_neighbours_ang": [2.94], "each_atom's_nearest_in_the_slab_ang": ["O 1.89, O 1.95, O 2.01", "O 1.89, O 1.95, O 2.01"], "heights_over_the_clean_slab's_highest_atom_but_H_ang": [1.13, 1.13], "largest_move_of_a_slab_atom_but_H_ang": 0.27, "bader_charge_e": 2.77, "atoms'_Hirshfeld_moments_muB": [1.3, 1.3], "moment_of_the_cell_muB": 2.6, "work_function_eV": 3.84, "binding_within_the_cluster_lifted_off_and_frozen_eV": 1.2, "binding_of_that_frozen_cluster_to_the_slab_eV": 8.35, "distance_to_its_periodic_image_ang": 7.9, "atoms_from_its_middle_ang": ["Ti 1.27 0.74 0.00", "Ti -1.27 -0.74 0.00"], "nearest_slab_atoms_ang": ["O 2.14 -0.67 -0.93", "O -0.49 -2.18 -0.93", "O 2.07 2.25 -0.93", "O -2.99 -0.67 -0.93", "O -0.52 0.91 -0.88", "Ti 0.39 -0.67 -2.15", "Ti 3.05 0.83 -2.16", "Ti -2.24 -2.23 -2.16", "Ti 0.36 2.35 -2.15", "Ti -2.21 0.87 -2.15", "N 1.26 0.83 -3.32", "N -1.34 -0.67 -3.32"]}, "heaped": {"shape": "a line", "raised_atoms": 1, "distances_between_neighbours_ang": [2.74], "each_atom's_nearest_in_the_slab_ang": ["O 3.99", "O 1.90, O 1.90, O 1.90"], "heights_over_the_clean_slab's_highest_atom_but_H_ang": [3.83, 1.09], "largest_move_of_a_slab_atom_but_H_ang": 0.2, "bader_charge_e": 1.66, "atoms'_Hirshfeld_moments_muB": [2.8, 0.2], "moment_of_the_cell_muB": 3.1, "work_function_eV": 3.09, "binding_within_the_cluster_lifted_off_and_frozen_eV": 1.3, "binding_of_that_frozen_cluster_to_the_slab_eV": 5.31, "distance_to_its_periodic_image_ang": 10.3, "atoms_from_its_middle_ang": ["Ti -0.02 0.00 1.37", "Ti 0.02 0.00 -1.37"], "nearest_slab_atoms_ang": ["O -1.66 0.00 -2.26", "O 0.86 1.45 -2.26", "O 0.86 -1.46 -2.26", "Ti -0.88 -1.55 -3.51", "Ti 1.80 0.00 -3.51", "Ti -0.88 1.54 -3.51", "N 0.02 0.00 -4.64"]}}, "lone_adatom": {"binding_against_the_free_atom_eV": {"r²SCAN+rVV10": 5.25, "RPBE": 5.13, "PBEsol": 6.33}, "in_r²SCAN+rVV10": {"each_atom's_nearest_in_the_slab_ang": ["O 1.90, O 1.90, O 1.90"], "heights_over_the_clean_slab's_highest_atom_but_H_ang": [1.06], "largest_move_of_a_slab_atom_but_H_ang": 0.2, "bader_charge_e": 1.64, "atoms'_Hirshfeld_moments_muB": [0.9], "moment_of_the_cell_muB": 0.8, "work_function_eV": 4.25}}, "free_atom's_unpaired_electrons": {"r²SCAN+rVV10": 4.0, "RPBE": 3.7, "PBEsol": 4.0}, "bulk_metal_cohesive_energy_eV": {"r²SCAN+rVV10": 4.88, "RPBE": 4.81, "PBEsol": 5.82}, "clean_slab_in_r²SCAN+rVV10": {"work_function_eV": 5.64}, "run_times": ["relaxations with a learned potential, and not DFT, 6 runs (109 to 110 atoms): 1 to 12 s each on one shared H100.", "search for a cluster's structures on the learned potential PET-MAD-S v1.6.0, 2 runs (109 to 110 atoms): 281 to 302 s each on 8 vCPUs (AMD EPYC, Intel Xeon).", "search for a cluster's structures on the learned potential PET-OMat-S v1.0.0, 2 runs (109 to 110 atoms): 174 to 300 s each on 8 vCPUs (AMD EPYC, Intel Xeon).", "r²SCAN+rVV10 points of a first look at a cluster, in the DFT code, 6 runs (109 to 110 atoms): 84 to 303 s each on 16 vCPUs (AMD EPYC, Intel Xeon).", "r²SCAN+rVV10 points of a first look at a cluster (first steps chosen on PET-MAD-S v1.6.0, corrected to them), in the DFT code, 6 runs (109 to 110 atoms): 123 to 996 s each on 16 vCPUs (AMD EPYC, Intel Xeon).", "r²SCAN+rVV10 points of a first look at a cluster (first steps chosen on PET-OMat-S v1.0.0, corrected to them), in the DFT code, 4 runs (109 to 110 atoms): 116 to 354 s each on 16 vCPUs (AMD EPYC, Intel Xeon).", "r²SCAN+rVV10 points that relax a cluster (first steps chosen on PET-MAD-S v1.6.0, corrected to them), in the DFT code, 2 runs (110 atoms): 169 to 270 s each on 16 vCPUs (AMD EPYC).", "r²SCAN+rVV10 points that relax a cluster, with the search for lower states (first steps chosen on PET-OMat-S v1.0.0, corrected to them), in the DFT code, 2 runs (109 to 110 atoms): 914 to 1,826 s each on 32 vCPUs (AMD EPYC 9755, Intel Xeon).", "r²SCAN+rVV10 points that relax a cluster, with the search for lower states, in the DFT code, 2 runs (109 to 110 atoms): 440 to 3,641 s each on 32 vCPUs (AMD EPYC, Intel Xeon).", "r²SCAN+rVV10 points that relax a cluster, with the search for lower states (first steps chosen on PET-MAD-S v1.6.0, corrected to them), in the DFT code (110 atoms): 4,974 s on 32 vCPUs (AMD EPYC 9755).", "RPBE points that relax a cluster, with the search for lower states (first steps chosen on PET-OMat-S v1.0.0, corrected to them), in the DFT code, 2 runs (109 to 110 atoms): 852 to 933 s each on 32 vCPUs (AMD EPYC 9755, Intel Xeon).", "PBEsol points that relax a cluster, with the search for lower states (first steps chosen on PET-OMat-S v1.0.0, corrected to them), in the DFT code, 2 runs (109 to 110 atoms): 406 to 683 s each on 32 vCPUs (AMD EPYC, AMD EPYC 9755).", "r²SCAN+rVV10 single points of a cluster lifted off its slab, with the search for lower states, in the DFT code, 2 runs (2 atoms): 181 to 620 s each on 8 vCPUs (AMD EPYC, Intel Xeon).", "RPBE points that relax a cluster, with the search for lower states (first steps chosen on PET-MAD-S v1.6.0, corrected to them), in the DFT code (110 atoms): 515 s on 32 vCPUs (Intel Xeon).", "PBEsol points that relax a cluster, with the search for lower states (first steps chosen on PET-MAD-S v1.6.0, corrected to them), in the DFT code (110 atoms): 799 s on 32 vCPUs (Intel Xeon).", "r²SCAN+rVV10 relaxation of a clean slab (108 atoms): 559 s on 16 vCPUs (AMD EPYC).", "test of whether clusters break a slab's bonds, on the learned potential PET-MAD-S v1.6.0 (112 atoms): 358 s on 4 vCPUs (AMD EPYC).", "test of whether clusters break a slab's bonds, on the learned potential PET-OMat-S v1.0.0 (112 atoms): 164 s on 4 vCPUs (AMD EPYC).", "drawing of a cluster's random starts, 14 runs (109 to 114 atoms): 1 to 5 s each on 4 vCPUs (AMD EPYC, Intel Xeon).", "RPBE relaxation of a clean slab, 2 runs (108 atoms): 32 to 301 s each on 16 vCPUs (AMD EPYC).", "PBEsol relaxation of a clean slab, 2 runs (108 atoms): 33 to 298 s each on 16 vCPUs (AMD EPYC).", "r²SCAN+rVV10 single point of a clean slab, with the search for lower states, in the DFT code (108 atoms): 525 s on 16 vCPUs (AMD EPYC).", "r²SCAN+rVV10 states of a free atom in the DFT code (1 atoms): 54 s on 8 vCPUs (AMD EPYC).", "r²SCAN+rVV10 relaxation of a bulk metal in the DFT code (2 atoms): 18 s on 8 vCPUs (AMD EPYC).", "RPBE single point of a clean slab, with the search for lower states, in the DFT code (108 atoms): 273 s on 16 vCPUs (AMD EPYC).", "RPBE states of a free atom in the DFT code (1 atoms): 61 s on 8 vCPUs (AMD EPYC).", "RPBE relaxation of a bulk metal in the DFT code (2 atoms): 9 s on 8 vCPUs (AMD EPYC).", "PBEsol single point of a clean slab, with the search for lower states, in the DFT code (108 atoms): 321 s on 16 vCPUs (AMD EPYC).", "PBEsol states of a free atom in the DFT code (1 atoms): 69 s on 8 vCPUs (AMD EPYC).", "PBEsol relaxation of a bulk metal in the DFT code (2 atoms): 9 s on 8 vCPUs (AMD EPYC)."]}